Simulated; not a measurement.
{"material": "P6₃/mmc CaIn₂P₂(10-12) on P2₁/m Y₂S₃(10-1)", "family": "junctions of semiconductors and insulators", "design": {"substrate": "Y2S3", "film": "CaIn2P2", "fit": 1}, "method": "One abrupt interface between two stoichiometric slabs in vacuum, at 0 K, with the film strained to the substrate. Indices are on the axes of each space group's standard setting. Each crystal was relaxed beforehand in r²SCAN+rVV10 in VASP. The learned potential PET-MAD ranked its faces and endings, and with D3 chose the arrangement, and but for magnetic metals and some other magnets set the film's thinning and inner displacements and each slab's far face, which DFT holds as they are. r²SCAN+rVV10 in our DFT code (PAW, 480 eV, dipole correction) relaxed up to 6 Å on each side of the interface, and the same atoms of each slab alone, for up to three pairs of endings. The values are those of the pair with the highest work of separation less the cost of its two cuts, which is the potential's less what the bare slabs gain in DFT. Band edges are those of the unstrained bulk crystals in HSE06, plus any spin–orbit shift from r²SCAN in VASP, lined up by the atoms' potentials in each slab's middle, and followed to the interface along any field there.", "check_against_measurements": {"summary": "The valence offsets were compared with published measurements on 103 pairs, whatever face was measured, and the conduction offsets on 40, many of them derived from measured gaps. They were 0.91 and 0.93 eV off (root mean square). Half of the valence offsets were within 0.38 eV, but 19 missed by over 1 eV, and the worst by 3.9 eV. Sorted afterwards, those with a face that is said to be made neutral by a partly filled plane, or with a warning of a field, did no better than predicting no change, and those with a gap of over 6 eV were about 1.2 eV off. The work and the dipole are unchecked. About a fifth of the library was added after this comparison: most of its magnets, ordered alloys and semimetals, every crystal of over 24 atoms, and those with Pr, Nd or a noble gas.", "properties": {"valence offset": {"bar": "missed, with a mean error in a change of 0.92 eV, against a bar of 0.35 and 1.76 for predicting no change", "least_change_taken_as_resolved": "0.95 eV"}, "conduction offset": {"bar": "missed, with a mean error in a change of 0.70 eV, against a bar of 0.35 and 1.42 for predicting no change", "least_change_taken_as_resolved": "0.95 eV"}}}, "warnings": ["Only those faces of Y₂S₃ that have small cells were tried, so it may have one of lower energy.", "Nothing tests how far the two crystals would react in time, or whether this interface could be grown. Other faces, endings or oxygen contents can give very different values."], "caution": "Some of these results are doubtful; see the notes after them.", "substrate": {"formula": "Y2S3", "space_group": "P2_1/m", "lattice_lengths_A": [10.176, 4.015, 17.565], "face": "(10-1)", "cells_in_the_ending": 1, "outer_planes_before_relaxing": "S, Y at 0.7 Å, YS at 1.6 Å, S at 2.3 Å (the cut goes through a plane of S₂, and leaves it partly filled, with S)", "on_the_relaxed_bare_face": "each element's outermost atom lies at a depth of 0.0 Å for S and 1.2 Å for Y", "hse06_gap_eV": 2.34, "r2scan_rvv10_gap_without_spin_orbit_coupling_eV": 1.82, "spin_orbit_coupling_included": true, "bare_ionisation_energy_eV": 5.69, "bare_electron_affinity_eV": 3.34}, "film": {"formula": "CaIn2P2", "space_group": "P6_3/mmc", "lattice_lengths_A": [4.036, 4.036, 17.422], "face": "(10-12)", "cells_in_the_ending": 1, "outer_planes_before_relaxing": "P, In at 0.4 Å, P at 1.1 Å, Ca₂In₂ at 1.5 Å (the cut goes through a plane of P₂, and leaves it partly filled, with P)", "on_the_relaxed_bare_face": "each element's outermost atom lies at a depth of 0.0 Å for P, 0.9 Å for In and 1.4 Å for Ca", "note": "The lattice lengths are the unstrained crystal's, and the bare levels the strained film's.", "hse06_gap_eV": 1.14, "r2scan_rvv10_gap_without_spin_orbit_coupling_eV": 0.86, "spin_orbit_coupling_included": true, "bare_ionisation_energy_eV": 4.64, "bare_electron_affinity_eV": 3.5}, "fit": "1 cell of CaIn₂P₂(10-12) on 1 of Y₂S₃(10-1), with [1-210] along [010], in 76.0 Å² and 130 atoms; the film is strained by +0.8% and −0.5% in the plane and +0.0% along its normal", "values": {"valence_offset_eV": 1.58, "conduction_offset_eV": 0.38, "work_of_separation_J_per_m2": 1.11, "shortest_distance_across_A": 2.69, "interface_dipole_eV": 0.54, "alignment": "staggered (type II), with the lower conduction edge in Y₂S₃ and the higher valence edge in CaIn₂P₂"}, "standard_errors": {}, "definitions": {"valence_offset_eV": "The film's valence edge less the substrate's.", "conduction_offset_eV": "The film's conduction edge less the substrate's.", "work_of_separation_J_per_m2": "The energy to part the interface into two relaxed slabs, with the film still strained.", "shortest_distance_across_A": "The shortest distance between an atom of the substrate and one of the film.", "interface_dipole_eV": "How far joining raises the film's levels against the substrate's, from where a common vacuum level puts them."}, "search": ["the learned potential PET-MAD, with D3's dispersion, relaxed 64 placings of 4 pairs of endings, and has a work of separation of 1.08 J/m² for this one", "Y₂S₃ ends, before relaxing and in one cell of its face, in S, Y at 0.7 Å, YS at 1.6 Å, S at 2.3 Å (the cut goes through a plane of S₂, and leaves it partly filled, with S)", "CaIn₂P₂ ends, before relaxing and in one cell of its face, in P, In at 0.4 Å, P at 1.1 Å, Ca₂In₂ at 1.5 Å (the cut goes through a plane of P₂, and leaves it partly filled, with P)"], "other_endings": ["in the same DFT with CaIn₂P₂ ending in P, In at 0.7 Å, P at 1.3 Å, Ca₂In₂ at 1.7 Å (the cut goes through a plane of P₂, and leaves it partly filled, with P), which ranks 0.21 J/m² behind: valence offset +1.31 eV, conduction offset +0.11 eV, dipole +0.31 eV and work of separation 0.96 J/m², with a bare ionisation energy of 4.69 eV for CaIn₂P₂ and P–Y nearest across (its joined cell's furthest atom, of S, moved 1.13 Å; less sure, for a field in a slab, next to no gap in the joined cell and states deep in a bare slab's gap)", "in the same DFT with Y₂S₃ ending in YS, S at 0.5 Å, Y at 1.6 Å, YS₂ at 2.2 Å and CaIn₂P₂ ending in P, In at 0.7 Å, P at 1.3 Å, Ca₂In₂ at 1.7 Å (the cut goes through a plane of P₂, and leaves it partly filled, with P), which ranks 0.30 J/m² behind: valence offset +0.74 eV, conduction offset −0.46 eV, dipole −0.21 eV and work of separation 0.99 J/m², with a bare ionisation energy of 5.63 eV for Y₂S₃, a bare ionisation energy of 4.69 eV for CaIn₂P₂ and In–S nearest across (its joined cell's furthest atom, of S, moved 0.76 Å; less sure, for a field in a slab, next to no gap in the joined cell and states deep in a bare slab's gap)"], "bonding": "shortest distance across 2.69 Å (In–S, the film's atom first); contacts within 1.17 times their covalent radii and 0.7 Å of both atoms' shortest: In–S 1.3 per nm² at 2.69 Å, P–Y 2.6 per nm² at 2.76 Å, Ca–S 2.6 per nm² at 3.03–3.04 Å", "structure": {"cell_A": [[4.015, 0.0, 0.0], [0.0, 18.925, 0.0], [0.0, 0.0, 57.6]], "symbols": "S Y S Y S S Y S Y S S Y S Y S S Y S Y S S Y S Y S S S Y Y S S Y Y S S S Y S Y S S Y S Y S S Y S Y S S Y S Y S S Y S Y S P In P In Ca Ca In P In P P In P In Ca Ca In P In P P In P In Ca Ca In P In P P In P In Ca Ca In P In P P In P In Ca Ca In P In P P In P In Ca Ca In P In P P In P In Ca Ca In P In P", "substrate_atoms": 60, "positions_from_the_learned_potential_A": [[3.01, 8.59, 6.68], [3.01, 6.22, 7.91], [1.0, 12.21, 8.25], [1.0, 9.53, 8.19], [1.0, 6.96, 9.29], [3.01, 3.94, 9.1], [3.01, 12.55, 9.94], [3.01, 9.79, 10.22], [1.0, 4.54, 10.88], [3.01, 15.09, 11.03], [1.0, 0.49, 11.4], [1.0, 16.68, 11.96], [1.0, 12.19, 12.02], [1.0, 9.43, 12.2], [1.0, 6.77, 12.47], [3.01, 3.96, 12.67], [3.01, 1.28, 13.0], [3.01, 17.58, 13.64], [3.01, 13.37, 13.55], [3.01, 9.44, 13.96], [1.0, 14.94, 14.21], [3.01, 6.49, 14.25], [1.0, 1.4, 15.11], [1.0, 17.44, 15.53], [1.0, 7.47, 15.96], [3.01, 12.19, 16.0], [3.01, 4.61, 16.36], [3.01, 9.35, 16.73], [3.01, 2.01, 17.03], [3.01, 18.23, 17.13], [1.0, 15.57, 17.56], [1.0, 12.87, 17.66], [1.0, 5.53, 17.96], [1.0, 10.27, 18.33], [1.0, 2.69, 18.69], [3.01, 7.41, 18.73], [3.01, 16.37, 19.16], [3.01, 13.47, 19.58], [1.0, 8.39, 20.44], [3.01, 18.86, 20.48], [1.0, 5.44, 20.73], [1.0, 1.49, 21.13], [1.0, 16.24, 21.07], [1.0, 13.58, 21.68], [0.99, 10.88, 21.84], [3.01, 8.07, 22.23], [3.01, 5.46, 22.46], [3.01, 2.7, 22.72], [3.01, 17.09, 22.74], [3.01, 14.4, 23.28], [1.0, 18.73, 23.71], [3.0, 10.34, 23.7], [1.0, 5.12, 24.5], [1.02, 2.33, 24.74], [0.99, 11.18, 25.26], [2.99, 8.03, 25.56], [3.01, 5.52, 26.38], [3.03, 2.72, 26.52], [0.98, 9.26, 26.93], [0.99, 6.12, 28.24], [2.96, 15.9, 50.92], [0.94, 5.12, 49.96], [2.95, 6.78, 49.86], [0.95, 2.17, 49.69], [0.95, 8.98, 49.39], [2.96, 18.27, 49.42], [0.95, 15.16, 49.61], [2.96, 10.94, 49.03], [0.95, 12.52, 48.55], [2.95, 2.0, 47.92], [0.95, 17.15, 47.66], [2.96, 6.59, 47.21], [0.95, 8.11, 46.58], [2.96, 3.96, 46.26], [2.96, 10.35, 46.24], [0.95, 0.78, 46.24], [2.96, 16.51, 46.18], [0.96, 12.42, 45.78], [2.97, 13.94, 45.12], [0.95, 3.36, 44.69], [2.95, 18.5, 44.45], [0.96, 7.92, 44.02], [2.96, 9.48, 43.37], [0.95, 5.36, 42.96], [0.96, 11.59, 42.95], [2.95, 2.13, 42.95], [0.94, 17.82, 42.92], [2.97, 13.7, 42.53], [0.96, 15.26, 41.88], [2.96, 4.67, 41.44], [0.94, 0.89, 41.2], [2.96, 9.23, 40.77], [0.96, 10.79, 40.13], [2.96, 6.67, 39.72], [2.97, 12.9, 39.71], [0.95, 3.44, 39.7], [2.95, 0.21, 39.68], [0.96, 15.01, 39.29], [2.97, 16.57, 38.64], [0.95, 5.99, 38.2], [2.95, 2.2, 37.96], [0.96, 10.54, 37.53], [2.96, 12.1, 36.89], [0.95, 7.98, 36.48], [0.96, 14.21, 36.46], [2.95, 4.75, 36.46], [0.94, 1.52, 36.44], [2.97, 16.32, 36.04], [0.96, 17.88, 35.39], [2.96, 7.3, 34.96], [0.94, 3.51, 34.72], [2.96, 11.86, 34.29], [0.95, 13.39, 33.67], [2.97, 9.28, 33.26], [2.95, 15.48, 33.18], [0.95, 6.09, 33.25], [2.95, 2.82, 33.19], [0.94, 17.68, 32.79], [2.94, 0.25, 32.09], [0.96, 8.59, 31.77], [2.96, 4.84, 31.45], [0.94, 13.32, 30.99], [2.95, 14.81, 30.38], [0.97, 10.7, 30.14], [0.93, 16.73, 30.0], [2.97, 7.44, 30.01], [0.96, 4.11, 30.0], [2.92, 18.89, 29.44], [0.9, 1.5, 29.01], [2.98, 9.94, 28.7]], "relaxed_positions_A": [[3.01, 8.59, 6.68], [3.01, 6.22, 7.91], [1.0, 12.21, 8.25], [1.0, 9.53, 8.19], [1.0, 6.96, 9.29], [3.01, 3.94, 9.1], [3.01, 12.55, 9.94], [3.01, 9.79, 10.22], [1.0, 4.54, 10.88], [3.01, 15.09, 11.03], [1.0, 0.49, 11.4], [1.0, 16.68, 11.96], [1.0, 12.19, 12.02], [1.0, 9.43, 12.2], [1.0, 6.77, 12.47], [3.01, 3.96, 12.67], [3.01, 1.28, 13.0], [3.01, 17.58, 13.64], [3.01, 13.37, 13.55], [3.01, 9.44, 13.96], [1.0, 14.94, 14.21], [3.01, 6.49, 14.25], [1.0, 1.4, 15.11], [1.0, 17.44, 15.53], [1.0, 7.47, 15.96], [3.01, 12.19, 16.0], [3.01, 4.61, 16.36], [3.01, 9.35, 16.73], [3.01, 2.01, 17.03], [3.01, 18.23, 17.13], [1.0, 15.57, 17.56], [1.0, 12.87, 17.66], [1.0, 5.53, 17.96], [1.0, 10.27, 18.33], [1.0, 2.69, 18.69], [3.01, 7.41, 18.73], [3.01, 16.37, 19.16], [3.01, 13.47, 19.58], [1.0, 8.39, 20.44], [3.01, 18.86, 20.48], [1.0, 5.44, 20.73], [1.0, 1.49, 21.14], [1.0, 16.23, 21.07], [1.0, 13.58, 21.7], [1.0, 10.88, 21.84], [3.01, 8.06, 22.22], [3.01, 5.45, 22.46], [3.01, 2.7, 22.72], [3.01, 17.1, 22.74], [3.01, 14.41, 23.29], [1.0, 18.74, 23.7], [3.0, 10.33, 23.71], [1.0, 5.13, 24.49], [1.0, 2.36, 24.75], [0.99, 11.18, 25.27], [2.99, 8.03, 25.54], [3.0, 5.54, 26.39], [3.01, 2.74, 26.5], [0.98, 9.25, 26.95], [0.98, 6.11, 28.24], [2.97, 15.9, 50.95], [0.95, 5.12, 50.0], [2.96, 6.79, 49.89], [0.96, 2.18, 49.72], [0.96, 8.99, 49.43], [2.97, 18.28, 49.45], [0.96, 15.16, 49.64], [2.97, 10.95, 49.06], [0.96, 12.53, 48.58], [2.96, 2.01, 47.95], [0.96, 17.15, 47.7], [2.97, 6.59, 47.25], [0.96, 8.12, 46.62], [2.97, 3.97, 46.29], [2.97, 10.36, 46.27], [0.96, 0.79, 46.27], [2.97, 16.52, 46.22], [0.97, 12.43, 45.82], [2.98, 13.95, 45.16], [0.96, 3.37, 44.72], [2.96, 18.51, 44.48], [0.97, 7.93, 44.05], [2.97, 9.48, 43.41], [0.96, 5.36, 43.0], [0.97, 11.59, 42.98], [2.96, 2.13, 42.98], [0.95, 17.83, 42.96], [2.98, 13.7, 42.56], [0.97, 15.26, 41.91], [2.96, 4.68, 41.48], [0.95, 0.9, 41.24], [2.97, 9.24, 40.81], [0.97, 10.8, 40.16], [2.97, 6.67, 39.75], [2.97, 12.91, 39.74], [0.96, 3.44, 39.74], [2.96, 0.22, 39.72], [0.97, 15.02, 39.32], [2.98, 16.58, 38.67], [0.96, 5.99, 38.23], [2.96, 2.21, 37.99], [0.97, 10.55, 37.57], [2.97, 12.11, 36.92], [0.96, 7.99, 36.51], [0.97, 14.22, 36.5], [2.96, 4.76, 36.49], [0.95, 1.53, 36.47], [2.98, 16.33, 36.08], [0.97, 17.89, 35.43], [2.96, 7.31, 34.99], [0.95, 3.52, 34.75], [2.97, 11.86, 34.32], [0.96, 13.39, 33.7], [2.97, 9.28, 33.3], [2.97, 15.47, 33.22], [0.96, 6.1, 33.3], [2.96, 2.83, 33.24], [0.96, 17.67, 32.81], [2.96, 0.24, 32.13], [0.97, 8.59, 31.8], [2.97, 4.86, 31.49], [0.96, 13.32, 31.04], [2.97, 14.79, 30.41], [0.97, 10.68, 30.18], [0.96, 16.7, 30.03], [2.98, 7.46, 30.07], [0.96, 4.13, 30.06], [2.96, 18.89, 29.46], [0.95, 1.5, 29.2], [2.98, 9.94, 28.71]], "largest_force_eV_per_A": 0.043}, "notes_on_the_results": {"warnings": ["Y₂S₃'s bare levels, and so the dipole, are those of its partly filled plane, and may be far from a real surface's. So may the line-up, where the crystals hardly bond.", "The slab of CaIn₂P₂ carries a field, by which its levels are put 0.19 eV lower at the interface than in its middle. The values are less sure for that.", "Alone, the slab of CaIn₂P₂ has states deep in its gap, as a face that isn't fully reconstructed does. Its bare levels, the dipole and the work may therefore be far from a real surface's, and so may the line-up where the crystals hardly bond.", "The joined cell has next to no gap in r²SCAN, so the offsets depend on how the states there are filled."]}, "run_times": ["structure search with the learned potential PET-MAD and D3 (130 atoms): 315 s on 16 vCPUs (AMD EPYC).", "r²SCAN+rVV10 potentials and edges of a bulk crystal in our DFT code, 2 runs (10 to 30 atoms): 10 to 14 s each on 16 vCPUs (AMD EPYC, Intel Xeon).", "HSE06 band edges of a bulk crystal in our DFT code (30 atoms): 9 s on 60 vCPUs (AMD EPYC).", "HSE06 band edges of a bulk crystal in our DFT code (10 atoms): 13 s on 16 vCPUs (Intel Xeon).", "r²SCAN+rVV10 relaxation of a slab in our DFT code, 7 runs (60 to 130 atoms): 157 to 1,206 s each on 16 vCPUs (Intel Xeon).", "r²SCAN+rVV10 single point of a slab in our DFT code, 7 runs (60 to 130 atoms): 40 to 257 s each on 16 vCPUs (AMD EPYC, Intel Xeon)."]}